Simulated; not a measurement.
{"material": "P4/mmm MnPt(110) on Fm-3m MnSe(100)", "family": "metals on semiconductors and insulators", "design": {"substrate": "MnSe", "film": "MnPt", "fit": 1}, "method": "One abrupt interface between two stoichiometric slabs in vacuum, at 0 K, with the film strained to the substrate. Indices are on the axes of each space group's standard setting. Each crystal was relaxed beforehand in r²SCAN+rVV10 in VASP. The learned potential PET-MAD ranked its faces and endings, and with D3 chose the arrangement, and but for magnetic metals and some other magnets set the film's thinning and inner displacements and each slab's far face, which DFT holds as they are. r²SCAN+rVV10 in our DFT code (PAW, 480 eV, dipole correction) relaxed up to 6 Å on each side of the interface, and the same atoms of each slab alone, for up to three pairs of endings. The values are those of the pair with the highest work of separation less the cost of its two cuts, which is the potential's less what the bare slabs gain in DFT. Band edges are those of the unstrained bulk crystals in HSE06, plus any spin–orbit shift from r²SCAN in VASP, lined up by the atoms' potentials in each slab's middle, and followed to the interface along any field there.", "check_against_measurements": {"summary": "The barriers were compared with published measurements on 249 pairs, whatever face was measured and with a pair's two barriers related by its measured gap, and were 0.45 eV off for electrons and 0.53 for holes (root mean square), with the largest misses on wide gaps. Their differences between two substrates under one metal beat predicting none, though for electrons only narrowly without the gaps of over 5 eV, but those between two metals on one substrate didn't: they were 0.44 eV off against 0.38, though 70% of those measured at 0.2 eV or more had the right sign. The works were compared with those of 62 pairs, mostly from liquid drops on ceramics or glass and then raised by 28% (the median by which the solid metals' calculated surface energies exceed their liquids' measured surface tensions), and were 0.76 J/m² too high on average, most of all on nitrides, SiC and diamond, and their differences were worse than predicting none (1.04 against 0.54 J/m²). The dipole is unchecked. Where two metals' barriers were calculated to differ by 0.65 eV or more, the measured difference was typically a third of that, so a ranking of metals is the calculation's, and may not hold in real contacts. The 25 electron barriers that were calculated at 0.6 eV or less, with 1.5 eV or more for holes, were 0.5 eV too low on average. About a fifth of the library was added after this comparison: most of its magnets, ordered alloys and semimetals, every crystal of over 24 atoms, and those with Pr, Nd or a noble gas. Eleven electron barriers with those metals, seven of them Cr's, were then 0.77 eV off, or 0.43 without Cr on BN, which was 2.2 eV too low. Three more were stopped unfinished.", "properties": {"electron barrier": {"bar": "missed, with an error in a change of substrate of 0.63 eV, against a bar of 0.40 and 1.31 for predicting no change", "least_change_taken_as_resolved": "0.65 eV"}, "hole barrier": {"bar": "missed, with an error in a change of substrate of 0.80 eV, against a bar of 0.40 and 1.71 for predicting no change", "least_change_taken_as_resolved": "0.8 eV"}}, "failed": {"a barrier's change between two metals on one substrate": "an error of 0.44 eV, against a bar of 0.40 and 0.38 for predicting no change", "work of separation": "an error in a change of 1.04 J/m², against a bar of 0.45 and 0.54 for predicting no change"}}, "known_limit": "Against measurements of liquid metals on crystals with a gap, this method's works of separation did worse than predicting no change. They are those of ideal, clean faces, and can be many times the measured ones, above all on diamond, SiC and nitrides. Our DFT code often warns that a k-mesh, which is shifted off Γ, lacks the crystal's symmetry. For 107 bulk crystals with that warning, the HSE06 gaps were within 0.1 eV of VASP's. Its effect on the slabs is untested.", "warnings": ["r²SCAN often makes a magnetic metal's moments too large, as it may MnPt's.", "HSE06 can miss a magnet's gap by over 1 eV. It makes those of iron(III)'s and chromium(III)'s oxides too wide, and those of manganese(II)'s compounds too narrow.", "Only one relative direction of the two magnets' spins was tried.", "Nothing tests how far the two crystals would react in time, or whether this interface could be grown. Other faces, endings or oxygen contents can give very different values."], "substrate": {"formula": "MnSe", "space_group": "Fm-3m", "lattice_lengths_A": [5.398, 5.398, 5.398], "face": "(100)", "cells_in_the_ending": 1, "outer_planes_before_relaxing": "Mn₂Se₂, Mn₂Se₂ at 2.7 Å", "on_the_relaxed_bare_face": "each element's outermost atom lies at a depth of 0.0 Å for Se and 0.3 Å for Mn", "space_group_note": "The group is that without the spins. The cell was relaxed in a magnetic order of lower symmetry.", "hse06_gap_eV": 2.2, "r2scan_rvv10_gap_without_spin_orbit_coupling_eV": 1.45, "spin_orbit_coupling_included": true, "bare_ionisation_energy_eV": 4.96, "bare_electron_affinity_eV": 2.76}, "film": {"formula": "MnPt", "space_group": "P4/mmm", "lattice_lengths_A": [2.826, 2.826, 3.649], "face": "(110)", "cells_in_the_ending": 1, "outer_planes_before_relaxing": "MnPt, MnPt at 2.0 Å", "on_the_relaxed_bare_face": "each element's outermost atom lies at a depth of 0.0 Å for Mn and 0.2 Å for Pt", "note": "The lattice lengths are the unstrained crystal's, and the bare levels the strained film's.", "bare_work_function_eV": 4.62}, "fit": "2 cells of MnPt(110) on 1 of MnSe(100), with [1-10] along [011], in 29.1 Å² and 60 atoms; the film is strained by +4.5% and −4.4% in the plane and −0.1% along its normal", "values": {"electron_barrier_eV": 1.41, "hole_barrier_eV": 0.78, "work_of_separation_J_per_m2": 1.76, "shortest_distance_across_A": 2.53, "interface_dipole_eV": 0.44}, "standard_errors": {}, "definitions": {"electron_barrier_eV": "The substrate's conduction edge less the Fermi level.", "hole_barrier_eV": "The Fermi level less the substrate's valence edge.", "work_of_separation_J_per_m2": "The energy to part the interface into two relaxed slabs, with the film still strained.", "shortest_distance_across_A": "The shortest distance between an atom of the substrate and one of the film.", "interface_dipole_eV": "How far joining raises the film's levels against the substrate's, from where a common vacuum level puts them."}, "search": ["the learned potential PET-MAD, with D3's dispersion, relaxed 32 placings, and has a work of separation of 2.00 J/m² for this one", "MnSe ends, before relaxing and in one cell of its face, in Mn₂Se₂, Mn₂Se₂ at 2.7 Å", "MnPt ends, before relaxing and in one cell of its face, in MnPt, MnPt at 2.0 Å", "MnPt's (110) is (100) on the fcc-like axes that are often used for it", "the potential has no spin, and was given Mg in place of Mn and V in place of Mn", "in the search, magnetic MnPt kept its bulk's structure throughout"], "other_endings": [], "bonding": "shortest distance across 2.53 Å (Mn–Se, the film's atom first); contacts within 1.17 times their covalent radii and 0.7 Å of both atoms' shortest: Mn–Se 6.9 per nm² at 2.53 Å, Pt–Mn 6.9 per nm² at 2.59–2.67 Å", "magnetism": ["bulk MnSe is antiferromagnetic, with 4.4 µB on Mn, which came lowest from 3 collinear starts in VASP's r²SCAN before it was relaxed, by 59 meV for each magnetic atom; longer and non-collinear orders weren't tried, and the real crystal's may differ", "in our DFT code's spheres, which differ from VASP's, its magnetic atoms nearest the interface have 4.2 µB on Mn, against 4.3 µB on Mn at the bare face; inside the slab they have 4.4 µB on Mn", "MnSe's cells are counted as magnetic ones, and its slab's moments needn't cancel", "MnSe's spin–orbit shifts are for one arbitrary direction of its spins", "bulk MnPt is antiferromagnetic, with 4.0 µB on Mn, which came lowest from 6 collinear starts in VASP's r²SCAN before it was relaxed, by 72 meV for each magnetic atom; longer and non-collinear orders weren't tried, and the real crystal's may differ", "in our DFT code's spheres, which differ from VASP's, its magnetic atoms nearest the interface have 4.0 µB on Mn, against 4.3 µB on Mn at the bare face; inside the slab they have 4.0 µB on Mn", "MnPt's cells are counted as magnetic ones, and its slab's moments needn't cancel", "with spins started as in the bulk, the joined cell has −0.6 µB, and its parts 0.0"], "moments_of_the_structures_atoms_bohr_magnetons": [4.36, 0.02, -4.36, -0.02, 4.38, -0.01, -4.38, 0.01, 4.36, 0.0, -4.36, -0.0, 4.35, -0.0, -4.35, 0.0, 4.35, 0.0, -4.35, -0.0, 4.35, 0.0, -4.35, 0.0, 4.36, -0.0, -4.36, -0.0, 4.34, -0.0, -4.35, -0.0, 4.19, -0.02, -4.25, -0.01, -0.05, -4.22, 4.03, 0.02, -0.01, -4.01, 4.0, 0.03, -0.04, -4.0, 4.0, -0.02, -0.06, -4.22, 4.03, -0.01, -0.05, -4.01, 4.0, -0.02, -0.07, -4.0, 4.01, 0.1], "structure": {"cell_A": [[3.82, 0.0, 0.0], [0.0, 7.63, 0.0], [0.0, 0.0, 48.0]], "symbols": "Mn Se Mn Se Mn Se Mn Se Mn Se Mn Se Mn Se Mn Se Mn Se Mn Se Mn Se Mn Se Mn Se Mn Se Mn Se Mn Se Mn Se Mn Se Pt Mn Mn Pt Pt Mn Mn Pt Pt Mn Mn Pt Pt Mn Mn Pt Pt Mn Mn Pt Pt Mn Mn Pt", "substrate_atoms": 36, "positions_from_the_learned_potential_A": [[3.82, 7.61, 7.02], [1.91, 1.88, 6.79], [3.82, 3.79, 7.02], [1.91, 5.69, 6.79], [1.91, 1.88, 9.54], [3.82, 3.79, 9.65], [1.91, 5.7, 9.54], [3.82, 7.6, 9.65], [0.0, 3.79, 12.36], [1.91, 5.7, 12.36], [0.0, 7.6, 12.36], [1.91, 1.88, 12.36], [1.91, 5.7, 15.06], [0.0, 7.61, 15.06], [1.91, 1.88, 15.06], [0.0, 3.79, 15.06], [-0.0, 7.61, 17.76], [1.91, 1.89, 17.76], [0.0, 3.8, 17.76], [1.91, 5.7, 17.76], [1.91, 1.89, 20.46], [0.0, 3.8, 20.46], [1.91, 5.71, 20.46], [-0.0, 7.62, 20.46], [-0.0, 3.81, 23.16], [1.91, 5.71, 23.16], [-0.0, 7.62, 23.16], [1.91, 1.9, 23.16], [1.91, 5.71, 25.85], [0.0, 7.62, 25.91], [1.91, 1.9, 25.86], [0.0, 3.8, 25.91], [0.0, 7.63, 28.6], [1.92, 1.9, 28.66], [0.0, 3.81, 28.6], [1.92, 5.71, 28.66], [1.92, 3.8, 41.21], [0.01, 1.89, 41.21], [1.92, 1.89, 39.21], [0.01, 3.8, 39.21], [1.92, 3.8, 37.21], [0.01, 1.89, 37.21], [1.92, 1.89, 35.22], [0.01, 3.8, 35.22], [1.92, 3.8, 33.22], [0.01, 1.89, 33.22], [1.92, 1.89, 31.23], [0.01, 3.8, 31.23], [1.92, 7.61, 41.21], [0.01, 5.7, 41.21], [1.92, 5.7, 39.21], [0.01, 7.61, 39.21], [1.92, 7.61, 37.21], [0.01, 5.7, 37.21], [1.92, 5.7, 35.22], [0.01, 7.61, 35.22], [1.92, 7.61, 33.22], [0.01, 5.7, 33.22], [1.92, 5.7, 31.23], [0.01, 7.61, 31.23]], "relaxed_positions_A": [[3.82, 7.61, 7.02], [1.91, 1.88, 6.79], [3.82, 3.79, 7.02], [1.91, 5.69, 6.79], [1.91, 1.88, 9.54], [3.82, 3.79, 9.65], [1.91, 5.7, 9.54], [3.82, 7.6, 9.65], [0.0, 3.79, 12.36], [1.91, 5.7, 12.36], [0.0, 7.6, 12.36], [1.91, 1.88, 12.36], [1.91, 5.7, 15.06], [0.0, 7.61, 15.06], [1.91, 1.88, 15.06], [0.0, 3.79, 15.06], [0.0, 7.61, 17.76], [1.91, 1.89, 17.76], [0.0, 3.8, 17.76], [1.91, 5.7, 17.76], [1.91, 1.89, 20.46], [0.0, 3.8, 20.46], [1.91, 5.71, 20.46], [0.0, 7.62, 20.46], [0.0, 3.81, 23.16], [1.91, 5.71, 23.16], [0.0, 7.62, 23.16], [1.91, 1.9, 23.16], [1.91, 5.72, 25.84], [0.0, 7.62, 25.89], [1.91, 1.88, 25.84], [0.0, 3.81, 25.9], [0.0, 7.64, 28.72], [1.91, 1.92, 28.53], [0.0, 3.82, 28.64], [1.91, 5.71, 28.52], [1.92, 3.8, 41.22], [0.01, 1.89, 41.22], [1.92, 1.89, 39.22], [0.01, 3.8, 39.22], [1.92, 3.8, 37.23], [0.01, 1.89, 37.23], [1.92, 1.89, 35.2], [0.01, 3.79, 35.23], [1.92, 3.79, 33.22], [0.01, 1.88, 33.17], [1.92, 1.84, 31.06], [0.01, 3.81, 31.31], [1.92, 7.61, 41.22], [0.01, 5.7, 41.22], [1.92, 5.7, 39.22], [0.01, 7.61, 39.22], [1.92, 7.61, 37.23], [0.01, 5.7, 37.23], [1.92, 5.7, 35.2], [0.01, 7.61, 35.24], [1.92, 7.61, 33.25], [0.01, 5.71, 33.19], [1.92, 5.75, 31.05], [0.01, 7.6, 31.31]], "largest_force_eV_per_A": 0.068}, "run_times": ["structure search with the learned potential PET-MAD and D3 (60 atoms): 125 s on 16 vCPUs (AMD EPYC).", "r²SCAN+rVV10 potentials and edges of a bulk crystal in our DFT code (4 atoms): 10 s on 16 vCPUs (AMD EPYC).", "HSE06 band edges of a bulk crystal in our DFT code (4 atoms): 18 s on 16 vCPUs (AMD EPYC).", "r²SCAN+rVV10 relaxation of a slab in our DFT code, 3 runs (24 to 60 atoms): 35 to 228 s each on 16 vCPUs (AMD EPYC).", "r²SCAN+rVV10 single point of a slab in our DFT code, 3 runs (24 to 60 atoms): 29 to 200 s each on 16 vCPUs (AMD EPYC)."]}